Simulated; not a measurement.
{"film": "amorphous Ga₂O₃", "defect": "an added O₂ molecule", "series": "O₂ molecules in amorphous Ga₂O₃, from site to site", "method": "Plane-wave PAW DFT in our DFT code, at the one k-point (¼, ¼, ¼) and at the film's own fixed lattice. r²SCAN found the structures, with the middle of a smooth cutoff at 330 eV in the searches and then at 540 eV. HSE06, DD-PBE0 and HISS are single points at those structures, at 510 eV. DD-PBE0 has 1/ε∞ = 0.307 of exact exchange, by the film's calculated ε∞, and HISS is a double range-separated hybrid. An even number of electrons was relaxed without spin, and then tested for a lower magnetic state in r²SCAN, but not in the hybrids. \"HSE06, relaxed\" is no single point, but has each structure converged again in HSE06. At each charge DFT relaxed starting structures about the site. Where a first round of those gave a form of the wanted sort, with an even number of electrons, a learned potential proposed more. The lowest form of that sort was taken, which needn't be the lowest in the cell. Where hops were searched, it then settled, step by step, into any lower minimum that it reaches with its charge kept, either over less than 0.2 eV or, if that minimum is no hop away, by a way no higher than its lowest hop. The film wasn't annealed about it. The two added O stay bonded: as a molecule at 0, a superoxide at −1 and a peroxide at −2. Unlike other even forms, the molecule was relaxed with spin, as a triplet, and has to keep at least 1.4 of its spin of 2 on its own atoms. Two separate added O may lie lower, and so may the charge −4, as two oxide ions. The first starts lay within about 3.5 Å of the chosen O, and were followed wherever they relaxed to. No dispersion correction was added, which would lower a molecule's energy in the film. Its turning and rattling are treated as harmonic vibrations, which is crude in a wide void. A hop moves the defect by over 1.5 Å, or changes which anions are bonded to each other. It keeps its charge all the way, and in r²SCAN has a barrier back of at least 0.15 eV. Ways on which the charge leaves for a band weren't aimed at, and don't count. A hop may only cross the void that it's in, and leaving that can take several times as much, so the lowest doesn't show how mobile it is. It starts beside its cell's widest void, so the barriers to leaving that are probably higher than those between narrower places. Only the triplet's moves to other voids were aimed at, and at most sites only to those in which the molecule has at least 1.6 of its spin. That shuts out narrow voids, and any where it shares its spin with the film's O. A way counts if it keeps 1.4 at every minimum, though it may have less at a saddle. Splitting, or bonding to the film's O as a singlet, may be easier. A hop's barrier is r²SCAN's highest saddle over the start, with no zero-point energy or correction for images. Where it has several, those within 0.1 eV of that one were tested too, and some lower ones, as where its prefactor is large. Its rate adds the waiting time over any of them that lengthens the wait by a quarter or more in some method. An untested one may still be the slowest. A rate is along that one way, and counts no time in any minimum but the start. A hop's end may fall further. A single hop may be undone, so these aren't the activation energies of diffusion. Climbing-image nudged elastic bands (NEBs) ran towards the likeliest neighbouring minima. A saddle was sought at each hump, and any that converged was relaxed down both sides, until saddles, or NEBs with no hump, joined the two ends, or a few rounds had run. The lowest hops found are given, with each sort of end in turn. Rates are from harmonic transition-state theory with quantum modes and no thermal expansion, times Skodje and Truhlar's tunnelling factor for a parabolic barrier. A prefactor is one saddle's rate divided by exp(−barrier/kT), so it includes the zero-point energy, which the barrier leaves out. Every method's rate has r²SCAN's prefactor, in which any other mode within 15 cm⁻¹ of zero counts as 15. The modes are the whole cell's, at the lower cutoff. Structures and charges are r²SCAN's. A way that was still unjoined after a few rounds of NEBs was dropped, unless those put it under every joined hop, in which case more were run. In, Ga and Zn count as bonded to O, F or N within 2.65, 2.35 and 2.5 Å, and to Cl within 0.35 more. Two anions are bonded within 2.1 Å, or 2.3 with Cl. A metal's count of O leaves out an added O₂. Its bond to O is broken or made if it passes that length by 0.15 Å on both sides.", "film's_making": "The film is modelled by 8 cubic, periodic and stoichiometric cells of 180 atoms, with no surface and no hydrogen of their own. A learned potential cooled each from a melt, at 10 K/ps from 1,900 to 700 K, at no pressure. r²SCAN relaxed the cells to zero pressure, though a cube keeps a shear stress of about 1 GPa, and aged them: it put a vacancy (neutral, and +2) or a proton at each O, or a hydride beside each metal atom, relaxed, undid that and relaxed again, and kept any form that was over 0.04 eV lower with no O–O or metal–metal bond. A wider search can still find lower ones. A sputtered or ALD film isn't made so, and its structure may differ.", "known_errors": "At 14 sites of seven such defects in two compositions, r²SCAN's search was repeated with about twice the starts and paths. Two, of F and Cl in an O's place, found lower starts and hadn't ended. Of the others' 14 lowest barriers, eight stayed within 0.05 eV, and six fell, by 3 to 23%, so a lower hop is often missed. Converged again in cells four times as large, in r²SCAN at the lower cutoff, 13 barriers moved by 0.06 eV (root mean square; 4% of their mean), and one of them by about 20%. Another, which moves 26 atoms, didn't converge there. At the same structures, 94 r²SCAN barriers, none of them O₂'s, differed in VASP by 0.05 eV (root mean square; 4% of their mean), and the oxide ion's by 9%. Against the RPA at the same structures, 131 barriers of F, Cl, N₂ and the oxide ion differed by 8% in r²SCAN, 4% in HSE06, 5% in DD-PBE0 and 14% in HISS (root mean squares, over their mean of 1.3 eV). These defects' prefactors weren't tested, and nor was the harmonic approximation.", "lab_check": "We know of no measured barrier or rate that is surely this defect's, so these values are unchecked.", "cell": {"atoms": "Ga72 O108", "side_Å": 12.8, "film's_density_g/cm³": 5.26}, "site": "cell 7, site 178, an O that was chosen beside its cell's widest void", "charges": [{"charge": "0", "start": {"it_is": "a triplet O₂ molecule", "bonds": ["O–O at 1.205 Å"], "its_anions": [{"atom": "O", "its_metals_(and_how_many_O_each_has)": "none", "Bader_charge_e": -0.06, "spin": 0.89}, {"atom": "O", "its_metals_(and_how_many_O_each_has)": "none", "Bader_charge_e": -0.06, "spin": 0.91}]}, "other_charges'_lowest_forms,_with_electrons_at_the_conduction_edge": {"−1": {"away_Å": 6.2, "over_this_start,_with_that_move_but_no_barrier_eV": {"r²SCAN": -0.86, "HSE06": -1.05, "DD-PBE0": -1.56, "HISS": -1.44, "HSE06, relaxed": -1.1}}, "−2": {"away_Å": 5.1, "over_this_start,_with_that_move_but_no_barrier_eV": {"r²SCAN": -1.63, "HSE06": -2.09, "DD-PBE0": -3.13, "HISS": -2.92, "HSE06, relaxed": -2.13}}}, "search": "12 relaxations at neighbouring places, 5 NEBs and 8 saddles, some of which may be the same", "hops": [{"hop": "O₂ moves to another place", "its_move_Å": 2.99, "saddles_on_the_way": 1, "film's_change": {"furthest_move": "O by 3.52 Å", "move_over_0.5_Å": "7 O and 1 Ga", "bonds_broken": "3 Ga–O", "bonds_made": "3 Ga–O"}, "saddle": {"its_unstable_mode_moves_most": "O", "bonds": ["O–O at 1.218 Å"], "its_anions": [{"atom": "O", "its_metals_(and_how_many_O_each_has)": "none", "Bader_charge_e": 0.02, "spin": 0.97}, {"atom": "O", "its_metals_(and_how_many_O_each_has)": "none", "Bader_charge_e": -0.17, "spin": 0.79}], "atoms_within_3.5_Å_of_the_moving_O_xyz": "O 0.00 0.00 0.00; O 0.59 0.13 1.06; Ga -2.38 0.10 0.47; O 2.24 0.64 -0.77; O -1.34 2.05 0.27; Ga 2.00 -1.21 -0.90; O 0.85 -2.34 0.29; O -1.50 -0.88 1.84; Ga -1.02 -2.46 0.68; Ga 0.37 2.82 0.42; Ga -1.47 1.86 -1.81; O -2.43 -1.71 -0.30; O 0.34 2.62 -1.64; O 1.09 -1.69 -2.48; O -2.97 0.86 -1.15; O 1.11 2.43 2.10; O -0.94 0.77 -3.24", "imaginary_wavenumber_cm⁻¹": 121}, "end": {"it_is": "a triplet O₂ molecule", "bonds": ["O–O at 1.247 Å"], "its_anions": [{"atom": "O", "its_metals_(and_how_many_O_each_has)": "none", "Bader_charge_e": -0.04, "spin": 0.92}, {"atom": "O", "its_metals_(and_how_many_O_each_has)": "Ga at 2.32 Å (5 O)", "Bader_charge_e": -0.27, "spin": 0.64}]}, "end_over_the_start_eV": {"r²SCAN": 1.89, "HSE06": 2.14, "DD-PBE0": 2.23, "HISS": 2.42, "HSE06, relaxed": 2.1}, "barrier_eV": {"r²SCAN": 2.1, "HSE06": 2.2, "DD-PBE0": 2.27, "HISS": 2.41, "HSE06, relaxed": 2.18}, "barrier's_range_across_methods": {"eV": 0.32, "percent_of_their_mean": 14}, "zero-point_change_eV": -0.03, "rates": {"100 °C": {"prefactor_THz": 26.0, "log10_of_the_rate_per_second": {"r²SCAN": -14.9, "HSE06": -16.4, "DD-PBE0": -17.2, "HISS": -19.2, "HSE06, relaxed": -16.0}, "range_in_decades": 4.3}, "250 °C": {"prefactor_THz": 22.0, "log10_of_the_rate_per_second": {"r²SCAN": -6.8, "HSE06": -7.9, "DD-PBE0": -8.5, "HISS": -9.9, "HSE06, relaxed": -7.6}, "range_in_decades": 3.0}, "400 °C": {"prefactor_THz": 21.0, "log10_of_the_rate_per_second": {"r²SCAN": -2.4, "HSE06": -3.2, "DD-PBE0": -3.6, "HISS": -4.7, "HSE06, relaxed": -3.0}, "range_in_decades": 2.4}}, "notes": ["In DD-PBE0 and HISS there is little or no barrier back, so the end wouldn't last."]}], "notes": ["r²SCAN's search found a way at about 1.36 eV on which its charge or spin doesn't stay in place, and which isn't counted.", "In r²SCAN, HSE06, DD-PBE0, HISS and relaxed HSE06, another charge's lowest form lies under the top of every hop that was found, so it may sooner change its charge in a film that has free electrons. Doing so in place may take more."]}], "note_on_the_runs": "A run of rough relaxations has up to four, with the time of all and the steps of the longest.", "run_times": ["rough r²SCAN relaxations of a search, in our DFT code, 3 runs (182 atoms): 922 to 2,024 s each on 8 vCPUs (AMD EPYC, Intel Xeon).", "rough r²SCAN bands, with their saddles and descents, in our DFT code, 5 runs (182 atoms): 1,061 to 14,382 s each on 8 vCPUs (AMD EPYC, Intel Xeon).", "r²SCAN saddle search and single point, in our DFT code (182 atoms): 864 s on 16 vCPUs (Intel Xeon).", "single points in HSE06, DD-PBE0, HISS, with the search for lower states, in our DFT code, 2 runs (182 atoms): 260 to 276 s each on one H100.", "HSE06 saddle search and single point, in our DFT code (182 atoms): 189 s on one H100.", "r²SCAN relaxation and single point, in our DFT code (182 atoms): 624 s on 16 vCPUs (Intel Xeon).", "HSE06 relaxation and single point, in our DFT code (182 atoms): 93 s on one H100.", "the whole cell's rough r²SCAN force constants, by finite differences, in our DFT code, 2 runs (182 atoms): 351 to 412 s each on one H100."]}